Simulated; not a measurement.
{"material": "P6₃/mmc Nb₄AlC₃(0001) on P6₃cm GdInO₃(11-20)", "family": "metals on semiconductors and insulators", "design": {"substrate": "GdInO3", "film": "Nb4AlC3", "fit": 1}, "method": "One abrupt interface between two stoichiometric slabs in vacuum, at 0 K, with the film strained to the substrate. Indices are on the axes of each space group's standard setting. Each crystal was relaxed beforehand in r²SCAN+rVV10 in VASP. The learned potential PET-MAD ranked its faces and endings, and with D3 chose the arrangement, and but for magnetic metals and some other magnets set the film's thinning and inner displacements and each slab's far face, which DFT holds as they are. r²SCAN+rVV10 in our DFT code (PAW, 480 eV, dipole correction) relaxed up to 6 Å on each side of the interface, and the same atoms of each slab alone, for up to three pairs of endings. The values are those of the pair with the highest work of separation less the cost of its two cuts, which is the potential's less what the bare slabs gain in DFT. Band edges are those of the unstrained bulk crystals in HSE06, plus any spin–orbit shift from r²SCAN in VASP, lined up by the atoms' potentials in each slab's middle, and followed to the interface along any field there.", "check_against_measurements": {"summary": "The barriers were compared with published measurements on 249 pairs, whatever face was measured and with a pair's two barriers related by its measured gap, and were 0.45 eV off for electrons and 0.53 for holes (root mean square), with the largest misses on wide gaps. Their differences between two substrates under one metal beat predicting none, though for electrons only narrowly without the gaps of over 5 eV, but those between two metals on one substrate didn't: they were 0.44 eV off against 0.38, though 70% of those measured at 0.2 eV or more had the right sign. The works were compared with those of 62 pairs, mostly from liquid drops on ceramics or glass and then raised by 28% (the median by which the solid metals' calculated surface energies exceed their liquids' measured surface tensions), and were 0.76 J/m² too high on average, most of all on nitrides, SiC and diamond, and their differences were worse than predicting none (1.04 against 0.54 J/m²). The dipole is unchecked. Where two metals' barriers were calculated to differ by 0.65 eV or more, the measured difference was typically a third of that, so a ranking of metals is the calculation's, and may not hold in real contacts. The 25 electron barriers that were calculated at 0.6 eV or less, with 1.5 eV or more for holes, were 0.5 eV too low on average. About a fifth of the library was added after this comparison: most of its magnets, ordered alloys and semimetals, every crystal of over 24 atoms, and those with Pr, Nd or a noble gas. Eleven electron barriers with those metals, seven of them Cr's, were then 0.77 eV off, or 0.43 without Cr on BN, which was 2.2 eV too low. Three more were stopped unfinished.", "properties": {"electron barrier": {"bar": "missed, with an error in a change of substrate of 0.63 eV, against a bar of 0.40 and 1.31 for predicting no change", "least_change_taken_as_resolved": "0.65 eV"}, "hole barrier": {"bar": "missed, with an error in a change of substrate of 0.80 eV, against a bar of 0.40 and 1.71 for predicting no change", "least_change_taken_as_resolved": "0.8 eV"}}, "failed": {"a barrier's change between two metals on one substrate": "an error of 0.44 eV, against a bar of 0.40 and 0.38 for predicting no change", "work of separation": "an error in a change of 1.04 J/m², against a bar of 0.45 and 0.54 for predicting no change"}}, "known_limit": "Against measurements of liquid metals on crystals with a gap, this method's works of separation did worse than predicting no change. They are those of ideal, clean faces, and can be many times the measured ones, above all on diamond, SiC and nitrides. Where our DFT code holds a lanthanide's 4f shell in the core, it uses pslibrary's PAW files with an added f projector. That projector was set by agreement with VASP, so a repeat in VASP isn't wholly independent.", "warnings": ["The 4f electrons of Gd are held in the core, as for a trivalent atom, by pslibrary's PAW files with an added f projector that was set by agreement with VASP.", "Only those faces of GdInO₃ that have small cells were tried, so it may have one of lower energy.", "Nothing tests how far the two crystals would react in time, or whether this interface could be grown. Other faces, endings or oxygen contents can give very different values."], "caution": "Some of these results are doubtful; see the notes after them.", "substrate": {"formula": "GdInO3", "space_group": "P6_3cm", "lattice_lengths_A": [6.323, 6.323, 12.297], "face": "(11-20)", "cells_in_the_ending": 1, "outer_planes_before_relaxing": "In₃O₅, O at 0.4 Å, Gd₆O₆ at 1.2 Å, In₃O₅ at 2.3 Å", "on_the_relaxed_bare_face": "each element's outermost atom lies at a depth of 0.0 Å for O, 0.3 Å for In and 1.2 Å for Gd", "hse06_gap_eV": 3.54, "r2scan_rvv10_gap_without_spin_orbit_coupling_eV": 2.57, "spin_orbit_coupling_included": true, "bare_ionisation_energy_eV": 6.81, "bare_electron_affinity_eV": 3.27}, "film": {"formula": "Nb4AlC3", "space_group": "P6_3/mmc", "lattice_lengths_A": [3.135, 3.135, 24.262], "face": "(0001)", "cells_in_the_ending": 1, "outer_planes_before_relaxing": "Nb, C at 1.2 Å, Nb at 2.5 Å", "on_the_relaxed_bare_face": "each element's outermost atom lies at a depth of 0.0 Å for Nb, 1.1 Å for C and 9.8 Å for Al", "note": "The lattice lengths are the unstrained crystal's, and the bare levels the strained film's.", "bare_work_function_eV": 4.57}, "fit": "16 cells of Nb₄AlC₃(0001) on 1 of GdInO₃(11-20), with [1-100] along [1-100], in 134.7 Å² and 308 atoms; the film is strained by +0.8% and −1.9% in the plane and +0.6% along its normal", "values": {"electron_barrier_eV": 0.2, "hole_barrier_eV": 3.34, "work_of_separation_J_per_m2": 2.53, "shortest_distance_across_A": 2.08, "interface_dipole_eV": 1.1}, "standard_errors": {"electron_barrier_eV": 0.2, "hole_barrier_eV": 0.2, "interface_dipole_eV": 0.2}, "definitions": {"electron_barrier_eV": "The substrate's conduction edge less the Fermi level.", "hole_barrier_eV": "The Fermi level less the substrate's valence edge.", "work_of_separation_J_per_m2": "The energy to part the interface into two relaxed slabs, with the film still strained.", "shortest_distance_across_A": "The shortest distance between an atom of the substrate and one of the film.", "interface_dipole_eV": "How far joining raises the film's levels against the substrate's, from where a common vacuum level puts them.", "standard_errors": "Rough allowances for tied endings, a field in a slab, charge in r²SCAN's bands or a semimetal's gap on the k-mesh. They aren't statistical, and leave out the method's own error."}, "search": ["the learned potential PET-MAD, with D3's dispersion, relaxed 32 placings of 2 pairs of endings, and has a work of separation of 2.80 J/m² for this one", "GdInO₃ ends, before relaxing and in one cell of its face, in In₃O₅, O at 0.4 Å, Gd₆O₆ at 1.2 Å, In₃O₅ at 2.3 Å", "Nb₄AlC₃ ends, before relaxing and in one cell of its face, in Nb, C at 1.2 Å, Nb at 2.5 Å", "the potential has no spin, and was given Y in place of Gd"], "other_endings": ["in the same DFT with Nb₄AlC₃ ending in Al, Nb at 2.3 Å, which ranks 0.55 J/m² behind: electron barrier 0.17 eV, hole barrier 3.37 eV, dipole +0.87 eV and work of separation 2.05 J/m², with a bare work function of 4.32 eV for Nb₄AlC₃ and Al–O nearest across (its joined cell's furthest atom, of O, moved 1.63 Å; less sure, for charge in r²SCAN's own bands and a rearranged joined cell)"], "bonding": "shortest distance across 2.08 Å (Nb–O, the film's atom first); contacts within 1.17 times their covalent radii and 0.7 Å of both atoms' shortest: Nb–O 14.1 per nm² at 2.08–2.51 Å, Nb–In 4.5 per nm² at 2.71–3.15 Å", "structure": {"cell_A": [[10.952, 0.0, 0.0], [0.0, 12.297, 0.0], [0.0, 0.0, 43.2]], "symbols": "O O O In In In O O O Gd Gd Gd Gd Gd Gd O O O O O O O O O In In In O O O O O O In In In O O O Gd Gd Gd Gd Gd Gd O O O O O O O O O In In In O O O O O O In In In O O O Gd Gd Gd Gd Gd Gd O O O O O O O O O In In In O O O O O O In In In O O O Gd Gd Gd Gd Gd Gd O O O O O O O O O In In In O O O O O O In In In O O O Gd Gd Gd Gd Gd Gd O O O O O O O O O In In In O O O O O O In In In O O O Gd Gd Gd Gd Gd Gd O O O O O O O O O In In In O O O Al Nb C Nb C Nb C Nb Al Nb C Nb C Nb C Nb Al Nb C Nb C Nb C Nb Al Nb C Nb C Nb C Nb Al Nb C Nb C Nb C Nb Al Nb C Nb C Nb C Nb Al Nb C Nb C Nb C Nb Al Nb C Nb C Nb C Nb Al Nb C Nb C Nb C Nb Al Nb C Nb C Nb C Nb Al Nb C Nb C Nb C Nb Al Nb C Nb C Nb C Nb Al Nb C Nb C Nb C Nb Al Nb C Nb C Nb C Nb Al Nb C Nb C Nb C Nb Al Nb C Nb C Nb C Nb", "substrate_atoms": 180, "positions_from_the_learned_potential_A": [[0.0, 7.53, 6.63], [7.44, 11.44, 6.78], [3.52, 11.44, 6.78], [7.31, 9.43, 6.9], [3.65, 9.43, 6.89], [0.0, 9.55, 6.89], [7.19, 7.41, 6.82], [3.77, 7.41, 6.82], [0.0, 11.55, 6.92], [5.48, 12.14, 7.93], [5.48, 6.19, 7.85], [1.87, 0.41, 7.88], [9.17, 6.72, 7.88], [9.09, 0.41, 7.88], [1.79, 6.72, 7.88], [5.48, 3.89, 7.85], [5.48, 9.77, 7.93], [1.84, 2.77, 7.82], [9.14, 9.14, 7.92], [9.12, 2.77, 7.82], [1.82, 9.14, 7.92], [0.0, 5.42, 8.59], [3.88, 1.17, 8.74], [7.08, 1.17, 8.74], [0.0, 3.27, 8.69], [3.65, 3.32, 8.7], [7.31, 3.32, 8.7], [3.41, 5.46, 8.87], [7.54, 5.46, 8.87], [0.0, 1.11, 9.0], [5.48, 7.32, 9.74], [2.02, 11.57, 9.82], [8.94, 11.57, 9.82], [1.83, 9.49, 9.97], [9.12, 9.49, 9.97], [5.48, 9.43, 9.98], [1.65, 7.37, 10.0], [9.31, 7.37, 10.0], [5.48, 11.51, 10.11], [0.0, 0.02, 10.93], [0.0, 6.08, 10.92], [7.3, 0.5, 10.93], [3.64, 6.53, 10.92], [3.66, 0.5, 10.93], [7.32, 6.53, 10.92], [0.0, 3.68, 10.87], [0.0, 9.89, 10.93], [7.3, 3.0, 10.88], [3.65, 9.08, 10.93], [3.65, 3.0, 10.88], [7.31, 9.08, 10.93], [5.48, 5.39, 11.77], [9.28, 1.22, 11.86], [1.67, 1.22, 11.86], [5.48, 3.31, 11.95], [9.13, 3.31, 11.95], [1.83, 3.31, 11.95], [8.97, 5.39, 12.04], [1.98, 5.39, 12.04], [5.48, 1.22, 12.13], [10.95, 7.36, 12.83], [7.46, 11.54, 12.91], [3.49, 11.54, 12.91], [7.3, 9.46, 13.0], [3.65, 9.46, 13.0], [10.95, 9.46, 13.0], [7.15, 7.36, 13.09], [3.8, 7.36, 13.09], [10.95, 11.54, 13.19], [5.48, 12.27, 14.06], [5.48, 6.13, 14.06], [1.83, 0.43, 14.06], [9.13, 6.58, 14.06], [9.13, 0.43, 14.06], [1.83, 6.58, 14.06], [5.48, 3.69, 14.06], [5.48, 9.84, 14.06], [1.83, 2.97, 14.06], [9.13, 9.12, 14.06], [9.13, 2.97, 14.06], [1.83, 9.12, 14.06], [10.95, 5.39, 14.93], [3.8, 1.22, 15.02], [7.15, 1.22, 15.02], [10.95, 3.31, 15.11], [3.65, 3.31, 15.11], [7.3, 3.31, 15.11], [3.49, 5.39, 15.2], [7.46, 5.39, 15.2], [10.95, 1.22, 15.29], [5.48, 7.36, 15.99], [1.98, 11.54, 16.07], [8.97, 11.54, 16.07], [1.83, 9.46, 16.16], [9.13, 9.46, 16.16], [5.48, 9.46, 16.17], [1.67, 7.36, 16.25], [9.28, 7.36, 16.25], [5.48, 11.54, 16.35], [10.95, 12.27, 17.22], [10.95, 6.13, 17.22], [7.3, 0.43, 17.22], [3.65, 6.58, 17.22], [3.65, 0.43, 17.22], [7.3, 6.58, 17.22], [10.95, 3.69, 17.22], [10.95, 9.84, 17.22], [7.3, 2.97, 17.22], [3.65, 9.12, 17.22], [3.65, 2.97, 17.22], [7.3, 9.12, 17.22], [5.48, 5.39, 18.09], [9.28, 1.22, 18.18], [1.67, 1.22, 18.18], [5.48, 3.31, 18.27], [9.13, 3.31, 18.27], [1.83, 3.31, 18.27], [8.97, 5.39, 18.36], [1.98, 5.39, 18.36], [5.48, 1.22, 18.45], [10.95, 7.36, 19.15], [7.46, 11.54, 19.23], [3.49, 11.54, 19.23], [7.3, 9.46, 19.33], [3.65, 9.46, 19.33], [10.95, 9.46, 19.33], [7.15, 7.36, 19.41], [3.8, 7.36, 19.41], [10.94, 11.56, 19.53], [5.51, 12.25, 20.28], [5.51, 6.09, 20.32], [1.81, 0.44, 20.33], [9.12, 6.58, 20.28], [9.12, 0.47, 20.33], [1.79, 6.57, 20.29], [5.51, 3.68, 20.4], [5.49, 9.81, 20.36], [1.81, 2.92, 20.36], [9.13, 9.18, 20.39], [9.06, 2.97, 20.38], [1.8, 9.12, 20.38], [10.93, 5.4, 21.12], [3.86, 1.1, 21.25], [7.16, 1.21, 21.4], [10.91, 3.32, 21.37], [3.65, 3.25, 21.36], [7.31, 3.37, 21.62], [3.48, 5.36, 21.51], [7.48, 5.51, 21.46], [10.91, 1.2, 21.65], [5.56, 7.25, 22.34], [1.92, 11.62, 22.41], [8.94, 11.59, 22.43], [1.71, 9.47, 22.46], [9.13, 9.46, 22.5], [5.56, 9.43, 22.46], [1.55, 7.28, 22.57], [9.31, 7.32, 22.44], [5.6, 11.52, 22.54], [10.88, 12.13, 23.42], [10.88, 6.09, 23.36], [7.3, 0.41, 23.41], [3.6, 6.83, 23.23], [3.77, 0.18, 23.29], [7.43, 6.79, 23.36], [0.14, 3.88, 23.35], [10.9, 9.86, 23.52], [5.46, 0.8, 24.66], [3.63, 9.05, 22.98], [3.16, 2.5, 23.29], [7.35, 9.07, 23.53], [3.86, 7.28, 25.37], [9.32, 0.74, 25.14], [1.14, 11.77, 25.34], [4.37, 3.72, 24.56], [7.36, 3.75, 24.43], [1.38, 2.74, 24.49], [9.39, 7.14, 25.23], [1.09, 5.82, 25.34], [3.89, 10.49, 25.37], [1.19, 11.86, 36.57], [0.26, 10.32, 34.35], [2.07, 10.32, 33.17], [1.15, 11.86, 31.86], [0.23, 10.31, 30.54], [2.03, 10.3, 29.21], [1.08, 11.83, 27.93], [0.27, 10.32, 26.62], [1.19, 2.64, 36.57], [0.26, 1.1, 34.35], [2.07, 1.1, 33.17], [1.15, 2.64, 31.86], [0.21, 1.08, 30.51], [2.04, 1.11, 29.2], [1.05, 2.64, 27.89], [0.21, 1.04, 26.58], [3.93, 1.1, 36.57], [2.99, 11.86, 34.35], [4.81, 11.86, 33.17], [3.89, 1.1, 31.86], [2.98, 11.85, 30.51], [4.84, 11.88, 29.17], [3.88, 1.06, 27.86], [2.87, 11.8, 26.69], [6.67, 11.86, 36.57], [5.73, 10.32, 34.35], [7.55, 10.32, 33.17], [6.63, 11.86, 31.86], [5.72, 10.32, 30.52], [7.51, 10.29, 29.15], [6.6, 11.86, 27.76], [5.55, 10.36, 26.64], [1.19, 5.71, 36.57], [0.26, 4.17, 34.35], [2.07, 4.17, 33.17], [1.15, 5.71, 31.86], [0.21, 4.17, 30.53], [2.03, 4.16, 29.22], [1.11, 5.73, 27.95], [0.27, 4.26, 26.71], [3.93, 4.17, 36.57], [2.99, 2.64, 34.35], [4.81, 2.63, 33.17], [3.89, 4.17, 31.86], [2.97, 2.63, 30.53], [4.79, 2.63, 29.19], [3.83, 4.22, 27.95], [2.92, 2.66, 26.87], [6.67, 2.64, 36.57], [5.73, 1.1, 34.35], [7.55, 1.1, 33.17], [6.63, 2.64, 31.86], [5.72, 1.1, 30.53], [7.5, 1.07, 29.17], [6.66, 2.62, 27.87], [5.65, 1.19, 26.54], [9.41, 1.1, 36.57], [8.47, 11.86, 34.35], [10.29, 11.86, 33.17], [9.37, 1.1, 31.86], [8.43, 11.84, 30.52], [10.22, 11.79, 29.2], [9.37, 1.04, 27.92], [8.48, 11.87, 26.68], [1.19, 8.78, 36.57], [0.26, 7.25, 34.35], [2.07, 7.25, 33.17], [1.15, 8.78, 31.86], [0.21, 7.23, 30.52], [2.02, 7.29, 29.2], [1.15, 8.79, 27.8], [0.15, 7.23, 26.63], [3.93, 7.25, 36.57], [2.99, 5.71, 34.35], [4.81, 5.71, 33.17], [3.89, 7.25, 31.86], [2.97, 5.72, 30.52], [4.81, 5.71, 29.21], [3.83, 7.26, 27.94], [2.89, 5.76, 26.62], [6.67, 5.71, 36.57], [5.73, 4.17, 34.35], [7.55, 4.17, 33.17], [6.63, 5.71, 31.86], [5.71, 4.17, 30.52], [7.53, 4.18, 29.18], [6.64, 5.76, 27.86], [5.69, 4.18, 26.84], [9.41, 4.17, 36.57], [8.47, 2.64, 34.35], [10.29, 2.63, 33.17], [9.37, 4.17, 31.86], [8.43, 2.62, 30.52], [10.24, 2.64, 29.19], [9.32, 4.16, 27.79], [8.48, 2.54, 26.68], [3.93, 10.32, 36.57], [2.99, 8.78, 34.35], [4.81, 8.78, 33.17], [3.89, 10.32, 31.86], [2.99, 8.79, 30.52], [4.85, 8.79, 29.2], [3.86, 10.32, 27.94], [3.02, 8.82, 26.62], [6.67, 8.78, 36.57], [5.73, 7.25, 34.35], [7.55, 7.25, 33.17], [6.63, 8.78, 31.86], [5.72, 7.25, 30.54], [7.51, 7.28, 29.17], [6.6, 8.78, 27.72], [5.57, 7.22, 26.67], [9.41, 7.25, 36.57], [8.47, 5.71, 34.35], [10.29, 5.71, 33.17], [9.37, 7.25, 31.86], [8.43, 5.72, 30.52], [10.21, 5.7, 29.19], [9.32, 7.26, 27.89], [8.41, 5.72, 26.57], [9.41, 10.32, 36.57], [8.47, 8.78, 34.35], [10.29, 8.78, 33.17], [9.37, 10.32, 31.86], [8.45, 8.79, 30.51], [10.27, 8.8, 29.18], [9.35, 10.27, 27.77], [8.46, 8.68, 26.56]], "relaxed_positions_A": [[0.0, 7.53, 6.63], [7.44, 11.44, 6.78], [3.52, 11.44, 6.78], [7.31, 9.43, 6.9], [3.65, 9.43, 6.89], [0.0, 9.55, 6.89], [7.19, 7.41, 6.82], [3.77, 7.41, 6.82], [0.0, 11.55, 6.92], [5.48, 12.14, 7.93], [5.48, 6.19, 7.85], [1.87, 0.41, 7.88], [9.17, 6.72, 7.88], [9.09, 0.41, 7.88], [1.79, 6.72, 7.88], [5.48, 3.89, 7.85], [5.48, 9.77, 7.93], [1.84, 2.77, 7.82], [9.14, 9.14, 7.92], [9.12, 2.77, 7.82], [1.82, 9.14, 7.92], [0.0, 5.42, 8.59], [3.88, 1.17, 8.74], [7.08, 1.17, 8.74], [0.0, 3.27, 8.69], [3.65, 3.32, 8.7], [7.31, 3.32, 8.7], [3.41, 5.46, 8.87], [7.54, 5.46, 8.87], [0.0, 1.11, 9.0], [5.48, 7.32, 9.74], [2.02, 11.57, 9.82], [8.94, 11.57, 9.82], [1.83, 9.49, 9.97], [9.12, 9.49, 9.97], [5.48, 9.43, 9.98], [1.65, 7.37, 10.0], [9.31, 7.37, 10.0], [5.48, 11.51, 10.11], [0.0, 0.02, 10.93], [0.0, 6.08, 10.92], [7.3, 0.5, 10.93], [3.64, 6.53, 10.92], [3.66, 0.5, 10.93], [7.32, 6.53, 10.92], [0.0, 3.68, 10.87], [0.0, 9.89, 10.93], [7.3, 3.0, 10.88], [3.65, 9.08, 10.93], [3.65, 3.0, 10.88], [7.31, 9.08, 10.93], [5.48, 5.39, 11.77], [9.28, 1.22, 11.86], [1.67, 1.22, 11.86], [5.48, 3.31, 11.95], [9.13, 3.31, 11.95], [1.83, 3.31, 11.95], [8.97, 5.39, 12.04], [1.98, 5.39, 12.04], [5.48, 1.22, 12.13], [10.95, 7.36, 12.83], [7.46, 11.54, 12.91], [3.49, 11.54, 12.91], [7.3, 9.46, 13.0], [3.65, 9.46, 13.0], [10.95, 9.46, 13.0], [7.15, 7.36, 13.09], [3.8, 7.36, 13.09], [10.95, 11.54, 13.19], [5.48, 12.27, 14.06], [5.48, 6.13, 14.06], [1.83, 0.43, 14.06], [9.13, 6.58, 14.06], [9.13, 0.43, 14.06], [1.83, 6.58, 14.06], [5.48, 3.69, 14.06], [5.48, 9.84, 14.06], [1.83, 2.97, 14.06], [9.13, 9.12, 14.06], [9.13, 2.97, 14.06], [1.83, 9.12, 14.06], [10.95, 5.39, 14.93], [3.8, 1.22, 15.02], [7.15, 1.22, 15.02], [10.95, 3.31, 15.11], [3.65, 3.31, 15.11], [7.3, 3.31, 15.11], [3.49, 5.39, 15.2], [7.46, 5.39, 15.2], [10.95, 1.22, 15.29], [5.48, 7.36, 15.99], [1.98, 11.54, 16.07], [8.97, 11.54, 16.07], [1.83, 9.46, 16.16], [9.13, 9.46, 16.16], [5.48, 9.46, 16.17], [1.67, 7.36, 16.25], [9.28, 7.36, 16.25], [5.48, 11.54, 16.35], [10.95, 12.27, 17.22], [10.95, 6.13, 17.22], [7.3, 0.43, 17.22], [3.65, 6.58, 17.22], [3.65, 0.43, 17.22], [7.3, 6.58, 17.22], [10.95, 3.69, 17.22], [10.95, 9.84, 17.22], [7.3, 2.97, 17.22], [3.65, 9.12, 17.22], [3.65, 2.97, 17.22], [7.3, 9.12, 17.22], [5.48, 5.39, 18.09], [9.28, 1.22, 18.18], [1.67, 1.22, 18.18], [5.48, 3.31, 18.27], [9.13, 3.31, 18.27], [1.83, 3.31, 18.27], [8.97, 5.39, 18.36], [1.98, 5.39, 18.36], [5.48, 1.22, 18.45], [10.95, 7.36, 19.15], [7.46, 11.54, 19.23], [3.49, 11.54, 19.23], [7.3, 9.46, 19.33], [3.65, 9.46, 19.33], [10.95, 9.46, 19.33], [7.15, 7.36, 19.41], [3.8, 7.36, 19.41], [10.94, 11.55, 19.53], [5.51, 12.25, 20.34], [5.49, 6.08, 20.37], [1.81, 0.44, 20.38], [9.12, 6.59, 20.33], [9.11, 0.48, 20.39], [1.79, 6.57, 20.35], [5.52, 3.66, 20.4], [5.49, 9.81, 20.38], [1.8, 2.93, 20.35], [9.13, 9.16, 20.39], [9.07, 2.97, 20.39], [1.8, 9.12, 20.39], [10.9, 5.39, 21.17], [3.84, 1.09, 21.3], [7.14, 1.2, 21.45], [10.92, 3.32, 21.42], [3.65, 3.23, 21.36], [7.33, 3.37, 21.68], [3.47, 5.34, 21.53], [7.45, 5.51, 21.51], [10.92, 1.22, 21.7], [5.48, 7.22, 22.4], [1.91, 11.6, 22.45], [8.95, 11.6, 22.45], [1.7, 9.46, 22.5], [9.12, 9.48, 22.52], [5.5, 9.42, 22.48], [1.53, 7.27, 22.6], [9.29, 7.34, 22.5], [5.56, 11.51, 22.64], [10.87, 12.14, 23.53], [10.84, 6.1, 23.48], [7.27, 0.39, 23.53], [3.55, 6.77, 23.35], [3.73, 0.18, 23.42], [7.39, 6.83, 23.44], [0.24, 3.89, 23.39], [10.9, 9.86, 23.5], [5.45, 1.09, 24.64], [3.59, 9.0, 23.04], [3.19, 2.53, 23.28], [7.31, 9.1, 23.44], [3.88, 7.24, 25.49], [9.43, 0.76, 25.28], [1.15, 11.76, 25.47], [4.77, 3.29, 24.51], [7.79, 3.85, 24.46], [1.53, 2.85, 24.56], [9.47, 7.23, 25.39], [1.17, 5.86, 25.43], [3.93, 10.48, 25.5], [1.24, 11.84, 36.65], [0.31, 10.31, 34.44], [2.12, 10.31, 33.26], [1.2, 11.84, 31.95], [0.28, 10.3, 30.63], [2.08, 10.29, 29.3], [1.16, 11.83, 28.05], [0.31, 10.31, 26.77], [1.24, 2.62, 36.65], [0.31, 1.09, 34.44], [2.12, 1.08, 33.26], [1.2, 2.62, 31.95], [0.27, 1.08, 30.62], [2.11, 1.1, 29.3], [1.12, 2.62, 27.96], [0.24, 1.0, 26.75], [3.98, 1.08, 36.65], [3.04, 11.85, 34.44], [4.86, 11.84, 33.26], [3.94, 1.08, 31.95], [3.02, 11.84, 30.62], [4.85, 11.88, 29.26], [3.94, 1.06, 27.92], [2.93, 11.8, 26.8], [6.72, 11.84, 36.65], [5.78, 10.31, 34.44], [7.6, 10.31, 33.26], [6.68, 11.84, 31.95], [5.77, 10.31, 30.61], [7.56, 10.3, 29.25], [6.64, 11.86, 27.92], [5.66, 10.34, 26.76], [1.24, 5.7, 36.65], [0.31, 4.16, 34.44], [2.12, 4.16, 33.26], [1.2, 5.7, 31.95], [0.28, 4.16, 30.62], [2.11, 4.14, 29.3], [1.16, 5.72, 28.06], [0.31, 4.25, 26.82], [3.98, 4.16, 36.65], [3.04, 2.62, 34.44], [4.86, 2.62, 33.26], [3.94, 4.16, 31.95], [3.02, 2.62, 30.63], [4.85, 2.61, 29.27], [3.92, 4.19, 27.96], [2.96, 2.64, 26.92], [6.72, 2.62, 36.65], [5.78, 1.09, 34.44], [7.6, 1.08, 33.26], [6.68, 2.62, 31.95], [5.76, 1.08, 30.62], [7.55, 1.08, 29.26], [6.67, 2.61, 27.93], [5.73, 1.1, 26.7], [9.46, 1.08, 36.65], [8.52, 11.85, 34.44], [10.34, 11.84, 33.26], [9.42, 1.08, 31.95], [8.48, 11.84, 30.61], [10.29, 11.81, 29.27], [9.41, 1.04, 28.02], [8.51, 11.84, 26.78], [1.24, 8.77, 36.65], [0.31, 7.23, 34.44], [2.12, 7.23, 33.26], [1.2, 8.77, 31.95], [0.27, 7.23, 30.62], [2.09, 7.25, 29.3], [1.2, 8.77, 27.94], [0.22, 7.24, 26.76], [3.98, 7.23, 36.65], [3.04, 5.7, 34.44], [4.86, 5.7, 33.26], [3.94, 7.23, 31.95], [3.02, 5.7, 30.62], [4.85, 5.68, 29.29], [3.89, 7.24, 28.06], [2.94, 5.77, 26.79], [6.72, 5.7, 36.65], [5.78, 4.16, 34.44], [7.6, 4.16, 33.26], [6.68, 5.7, 31.95], [5.76, 4.16, 30.62], [7.59, 4.17, 29.26], [6.68, 5.73, 27.95], [5.78, 4.2, 26.86], [9.46, 4.16, 36.65], [8.52, 2.62, 34.44], [10.34, 2.62, 33.26], [9.42, 4.16, 31.95], [8.49, 2.62, 30.62], [10.34, 2.63, 29.28], [9.39, 4.15, 27.92], [8.55, 2.54, 26.81], [3.98, 10.31, 36.65], [3.04, 8.77, 34.44], [4.86, 8.77, 33.26], [3.94, 10.31, 31.95], [3.03, 8.77, 30.63], [4.86, 8.77, 29.29], [3.92, 10.31, 28.06], [3.06, 8.79, 26.76], [6.72, 8.77, 36.65], [5.78, 7.23, 34.44], [7.6, 7.23, 33.26], [6.68, 8.77, 31.95], [5.75, 7.23, 30.63], [7.54, 7.24, 29.26], [6.64, 8.77, 27.88], [5.62, 7.23, 26.81], [9.46, 7.23, 36.65], [8.52, 5.7, 34.44], [10.34, 5.7, 33.26], [9.42, 7.23, 31.95], [8.49, 5.7, 30.62], [10.29, 5.68, 29.28], [9.38, 7.24, 28.03], [8.48, 5.72, 26.73], [9.46, 10.31, 36.65], [8.52, 8.77, 34.44], [10.34, 8.77, 33.26], [9.42, 10.31, 31.95], [8.5, 8.78, 30.61], [10.31, 8.79, 29.27], [9.41, 10.28, 27.9], [8.52, 8.7, 26.75]], "largest_force_eV_per_A": 0.123}, "notes_on_the_results": {"warnings": ["The Fermi level has reached r²SCAN's own conduction band, whose carriers hold it back, so the barriers are less sure. The edges are read just behind the relaxed atoms.", "The joined cell has rearranged, moving an atom of O in GdInO₃ by 3.5 Å, and another search could end elsewhere.", "The crystals have begun to react or mix, and the values include that. These atoms have lost at least half of their shortest bonds to their own crystal, and are bonded to the other: 4 O of GdInO₃ (from In to Nb), 3 O of GdInO₃ (from Gd to Nb) and 3 In of GdInO₃ (from O to Nb).", "Relaxation hadn't settled in the joined cell (0.12 eV/Å)."]}, "run_times": ["structure search with the learned potential PET-MAD and D3 (308 atoms): 1,196 s on 16 vCPUs (AMD EPYC).", "r²SCAN+rVV10 potentials and edges of a bulk crystal in our DFT code (30 atoms): 11 s on 16 vCPUs (AMD EPYC).", "HSE06 band edges of a bulk crystal in our DFT code (30 atoms): 59 s on 60 vCPUs (AMD EPYC).", "r²SCAN+rVV10 relaxation of a slab in our DFT code, 6 runs (180 to 308 atoms): 2,125 to 17,467 s each on 16 vCPUs (AMD EPYC).", "r²SCAN+rVV10 single point of a slab in our DFT code, 2 runs (308 atoms): 1,287 to 1,883 s each on 60 vCPUs (AMD EPYC, Intel Xeon).", "r²SCAN+rVV10 single point of a slab in our DFT code (180 atoms): 1,238 s on 16 vCPUs (AMD EPYC).", "r²SCAN+rVV10 relaxation of a slab in our DFT code, 2 runs (128 atoms): 71 to 106 s each on 16 vCPUs (AMD EPYC).", "r²SCAN+rVV10 single point of a slab in our DFT code, 2 runs (128 atoms): 22 to 74 s each on 16 vCPUs (AMD EPYC)."]}